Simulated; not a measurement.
{"material": "Ia-3 Dy₂O₃(110) on Pca2₁ ZrO₂(110)", "family": "junctions of semiconductors and insulators", "design": {"substrate": "ZrO2 Pca2_1", "film": "Dy2O3", "fit": 1}, "method": "One abrupt interface between two stoichiometric slabs in vacuum, at 0 K, with the film strained to the substrate. Indices are on the axes of each space group's standard setting. Each crystal was relaxed beforehand in r²SCAN+rVV10 in VASP. The learned potential PET-MAD ranked its faces and endings, and with D3 chose the arrangement, and but for magnetic metals and some other magnets set the film's thinning and inner displacements and each slab's far face, which DFT holds as they are. r²SCAN+rVV10 in our DFT code (PAW, 480 eV, dipole correction) relaxed up to 6 Å on each side of the interface, and the same atoms of each slab alone, for up to three pairs of endings. The values are those of the pair with the highest work of separation less the cost of its two cuts, which is the potential's less what the bare slabs gain in DFT. Band edges are those of the unstrained bulk crystals in HSE06, plus any spin–orbit shift from r²SCAN in VASP, lined up by the atoms' potentials in each slab's middle, and followed to the interface along any field there.", "check_against_measurements": {"summary": "The valence offsets were compared with published measurements on 103 pairs, whatever face was measured, and the conduction offsets on 40, many of them derived from measured gaps. They were 0.91 and 0.93 eV off (root mean square). Half of the valence offsets were within 0.38 eV, but 19 missed by over 1 eV, and the worst by 3.9 eV. Sorted afterwards, those with a face that is said to be made neutral by a partly filled plane, or with a warning of a field, did no better than predicting no change, and those with a gap of over 6 eV were about 1.2 eV off. The work and the dipole are unchecked. About a fifth of the library was added after this comparison: most of its magnets, ordered alloys and semimetals, every crystal of over 24 atoms, and those with Pr, Nd or a noble gas.", "properties": {"valence offset": {"bar": "missed, with a mean error in a change of 0.92 eV, against a bar of 0.35 and 1.76 for predicting no change", "least_change_taken_as_resolved": "0.95 eV"}, "conduction offset": {"bar": "missed, with a mean error in a change of 0.70 eV, against a bar of 0.35 and 1.42 for predicting no change", "least_change_taken_as_resolved": "0.95 eV"}}}, "known_limit": "Where our DFT code holds a lanthanide's 4f shell in the core, it uses pslibrary's PAW files with an added f projector. That projector was set by agreement with VASP, so a repeat in VASP isn't wholly independent.", "warnings": ["The 4f electrons of Dy are held in the core, as for a trivalent atom, by pslibrary's PAW files with an added f projector that was set by agreement with VASP.", "Only those faces of Dy₂O₃ that have small cells were tried, so it may have one of lower energy.", "Nothing tests how far the two crystals would react in time, or whether this interface could be grown. Other faces, endings or oxygen contents can give very different values."], "substrate": {"formula": "ZrO2", "space_group": "Pca2_1", "lattice_lengths_A": [5.272, 5.064, 5.085], "face": "(110)", "cells_in_the_ending": 1, "outer_planes_before_relaxing": "ZrO₃, Zr at 0.4 Å, O at 0.9 Å, O at 1.3 Å", "on_the_relaxed_bare_face": "each element's outermost atom lies at a depth of 0.0 Å for O and 0.4 Å for Zr", "hse06_gap_eV": 5.5, "r2scan_rvv10_gap_without_spin_orbit_coupling_eV": 4.39, "spin_orbit_coupling_included": true, "bare_ionisation_energy_eV": 6.95, "bare_electron_affinity_eV": 1.45}, "film": {"formula": "Dy2O3", "space_group": "Ia-3", "lattice_lengths_A": [10.57, 10.57, 10.57], "face": "(110)", "cells_in_the_ending": 1, "outer_planes_before_relaxing": "DyO₃, Dy₃O₂ at 0.4 Å, O at 0.6 Å, Dy₃O₃ at 2.1 Å", "on_the_relaxed_bare_face": "each element's outermost atom lies at a depth of 0.0 Å for O and 0.2 Å for Dy", "note": "The lattice lengths are the unstrained crystal's, and the bare levels the strained film's.", "hse06_gap_eV": 5.49, "r2scan_rvv10_gap_without_spin_orbit_coupling_eV": 4.43, "spin_orbit_coupling_included": true, "bare_ionisation_energy_eV": 6.02, "bare_electron_affinity_eV": 0.53}, "fit": "1 cell of Dy₂O₃(110) on 2 of ZrO₂(110), with [1-1-1] along [1-11], in 74.3 Å² and 220 atoms; the film is strained by −2.2% and −3.8% in the plane and +2.9% along its normal", "values": {"valence_offset_eV": -0.17, "conduction_offset_eV": -0.18, "work_of_separation_J_per_m2": 3.25, "shortest_distance_across_A": 2.09, "interface_dipole_eV": -1.1, "alignment": "staggered (type II), with the lower conduction edge in Dy₂O₃ and the higher valence edge in ZrO₂"}, "standard_errors": {"work_of_separation_J_per_m2": 0.05, "valence_offset_eV": 0.02, "conduction_offset_eV": 0.02, "interface_dipole_eV": 0.14, "shortest_distance_across_A": 0.01}, "definitions": {"valence_offset_eV": "The film's valence edge less the substrate's.", "conduction_offset_eV": "The film's conduction edge less the substrate's.", "work_of_separation_J_per_m2": "The energy to part the interface into two relaxed slabs, with the film still strained.", "shortest_distance_across_A": "The shortest distance between an atom of the substrate and one of the film.", "interface_dipole_eV": "How far joining raises the film's levels against the substrate's, from where a common vacuum level puts them.", "standard_errors": "Rough allowances for tied endings, a field in a slab, charge in r²SCAN's bands or a semimetal's gap on the k-mesh. They aren't statistical, and leave out the method's own error."}, "search": ["the learned potential PET-MAD, with D3's dispersion, relaxed 128 placings of 4 pairs of endings, and has a work of separation of 3.24 J/m² for this one", "ZrO₂ ends, before relaxing and in one cell of its face, in ZrO₃, Zr at 0.4 Å, O at 0.9 Å, O at 1.3 Å", "Dy₂O₃ ends, before relaxing and in one cell of its face, in DyO₃, Dy₃O₂ at 0.4 Å, O at 0.6 Å, Dy₃O₃ at 2.1 Å", "the potential has no spin, and was given Y in place of Dy"], "other_endings": ["in the same DFT with ZrO₂ ending in O, Zr₂O at 0.6 Å, O₂ at 0.9 Å, ZrO₃ at 2.4 Å and Dy₂O₃ ending in Dy₃O₃, DyO₃ at 0.4 Å, DyO₃ at 1.9 Å, Dy₃O₂ at 2.2 Å, which ranks 0.05 J/m² behind: valence offset −0.12 eV, conduction offset −0.13 eV, dipole −1.38 eV and work of separation 3.35 J/m², with a bare ionisation energy of 7.05 eV for ZrO₂, a bare ionisation energy of 5.79 eV for Dy₂O₃ and O–Zr nearest across (its joined cell's furthest atom, of Zr, moved 0.51 Å)", "in the same DFT with ZrO₂ ending in O, Zr₂O at 0.6 Å, O₂ at 0.9 Å, ZrO₃ at 2.4 Å, which ranks 0.10 J/m² behind: valence offset −0.16 eV, conduction offset −0.17 eV, dipole −1.19 eV and work of separation 3.30 J/m², with a bare ionisation energy of 7.05 eV for ZrO₂ and O–Zr nearest across (its joined cell's furthest atom, of O, moved 0.34 Å)", "another pair of endings ties with the first, in this ranking or in the potential's alone, so its values could have come first"], "bonding": "shortest distance across 2.09 Å (O–Zr, the film's atom first); contacts within 1.17 times their covalent radii and 0.7 Å of both atoms' shortest: O–Zr 8.1 per nm² at 2.09–2.67 Å, Dy–O 10.8 per nm² at 2.16–2.78 Å", "structure": {"cell_A": [[5.085, 7.31, 0.0], [-5.085, 7.31, 0.0], [0.0, 0.0, 50.4]], "symbols": "O O O Zr Zr O O Zr Zr O O O O O O Zr Zr O O Zr Zr O O O O O O Zr Zr O O Zr Zr O O O O O O Zr Zr O O Zr Zr O O O O O O Zr Zr O O Zr Zr O O O O O O Zr Zr O O Zr Zr O O O O O O Zr Zr O O Zr Zr O O O O O O Zr Zr O O Zr Zr O O O O O O Zr Zr O O Zr Zr O O O O O O Zr Zr O O Zr Zr O O O Dy O O O Dy Dy O O O Dy O Dy O O Dy Dy O O Dy O Dy O O O Dy Dy O O O Dy O Dy O O Dy Dy O O Dy O Dy O O O Dy Dy O O O Dy O Dy O O Dy Dy O O Dy O Dy O O O Dy Dy O O O Dy O Dy O O Dy Dy O O Dy O Dy O O O Dy Dy O O O Dy O Dy O O Dy Dy O O Dy O", "substrate_atoms": 120, "positions_from_the_learned_potential_A": [[1.22, 3.36, 7.2], [-1.64, 7.77, 7.24], [-1.23, 10.57, 7.41], [0.04, 4.95, 7.65], [-0.07, 1.58, 7.69], [0.86, 6.87, 7.75], [3.31, 5.37, 8.57], [-2.53, 10.69, 8.99], [2.57, 7.21, 9.0], [-3.81, 9.0, 9.31], [0.77, 4.56, 9.43], [-1.24, 8.93, 9.43], [1.26, 6.86, 10.81], [-1.82, 11.28, 10.86], [3.81, 6.76, 10.97], [0.03, 1.26, 11.12], [-0.02, 5.09, 11.27], [0.71, 3.1, 11.72], [-1.83, 8.9, 12.17], [2.55, 6.93, 12.69], [-2.53, 10.71, 12.81], [1.27, 5.25, 12.94], [-4.38, 8.01, 13.03], [-1.27, 12.42, 13.06], [1.27, 3.08, 14.48], [-1.83, 7.49, 14.51], [-1.27, 10.25, 14.61], [0.01, 4.8, 14.74], [0.01, 1.26, 14.86], [0.71, 6.6, 15.37], [3.25, 5.1, 15.83], [-2.53, 10.44, 16.34], [2.55, 6.9, 16.46], [-3.81, 8.76, 16.59], [0.71, 4.2, 16.68], [-1.27, 8.62, 16.72], [1.27, 6.58, 18.13], [-1.83, 11.0, 18.17], [3.81, 6.45, 18.26], [0.01, 0.99, 18.39], [0.01, 4.77, 18.51], [0.71, 2.8, 19.03], [-1.79, 8.6, 19.53], [2.55, 6.65, 20.0], [-2.54, 10.39, 20.11], [1.28, 4.97, 20.23], [-4.35, 7.71, 20.29], [-1.27, 12.06, 20.42], [1.25, 2.77, 21.66], [3.28, 7.12, 21.81], [-1.27, 9.94, 22.13], [0.12, 4.52, 22.02], [0.01, 1.03, 22.09], [0.84, 6.33, 22.67], [-1.55, 12.14, 23.49], [-2.42, 10.09, 23.88], [2.58, 6.67, 23.83], [-3.77, 8.5, 23.74], [1.07, 3.98, 23.8], [-1.32, 7.96, 24.09], [1.22, 10.67, 7.2], [3.44, 7.77, 7.24], [-1.23, 3.26, 7.41], [0.04, 12.26, 7.65], [-0.07, 8.89, 7.69], [-4.23, 6.87, 7.75], [-1.77, 5.37, 8.57], [2.55, 10.69, 8.99], [-2.52, 7.21, 9.0], [1.28, 9.0, 9.31], [0.77, 11.87, 9.43], [3.85, 8.93, 9.43], [-3.82, 6.86, 10.81], [-1.82, 3.97, 10.86], [-1.27, 6.76, 10.97], [0.03, 8.57, 11.12], [-0.02, 12.4, 11.27], [0.71, 10.41, 11.72], [3.25, 8.9, 12.17], [-2.53, 6.93, 12.69], [2.55, 10.71, 12.81], [1.27, 12.56, 12.94], [0.71, 8.01, 13.03], [-1.27, 5.11, 13.06], [1.27, 10.39, 14.48], [3.25, 7.49, 14.51], [-1.27, 2.94, 14.61], [0.01, 12.11, 14.74], [0.01, 8.57, 14.86], [-4.38, 6.6, 15.37], [-1.83, 5.1, 15.83], [2.55, 10.44, 16.34], [-2.53, 6.9, 16.46], [1.27, 8.76, 16.59], [0.71, 11.51, 16.68], [3.81, 8.62, 16.72], [-3.81, 6.58, 18.13], [-1.83, 3.69, 18.17], [-1.27, 6.45, 18.26], [0.01, 8.3, 18.39], [0.01, 12.08, 18.51], [0.71, 10.11, 19.03], [3.28, 8.62, 19.53], [-2.53, 6.62, 19.98], [2.54, 10.43, 20.11], [1.27, 12.26, 20.23], [0.72, 7.73, 20.36], [-1.27, 4.82, 20.37], [1.26, 10.13, 21.81], [-1.8, 7.06, 21.82], [-1.27, 2.79, 21.92], [-0.01, 11.79, 22.09], [-0.02, 8.19, 22.22], [-4.39, 6.36, 22.56], [-1.41, 4.88, 23.61], [2.61, 10.18, 23.63], [-2.75, 6.5, 23.74], [1.27, 8.59, 23.9], [1.14, 11.59, 24.01], [3.82, 8.37, 23.82], [-2.47, 6.21, 43.18], [-1.68, 12.18, 43.2], [4.17, 8.32, 43.16], [1.36, 11.76, 43.16], [2.89, 10.16, 42.98], [-2.3, 10.19, 42.92], [1.38, 8.66, 42.79], [-0.96, 4.8, 42.87], [-1.57, 8.18, 43.0], [2.57, 6.81, 42.74], [1.27, 2.83, 41.45], [-0.0, 12.19, 41.52], [-3.57, 6.65, 41.37], [0.99, 6.37, 41.19], [-0.05, 8.31, 41.23], [-0.02, 1.03, 41.16], [-1.08, 10.31, 41.11], [-1.54, 2.72, 40.88], [-0.07, 4.5, 40.86], [3.74, 6.58, 40.85], [-2.58, 9.95, 39.45], [1.36, 8.55, 39.37], [0.85, 11.89, 39.38], [-1.37, 8.03, 39.32], [-2.96, 6.51, 39.2], [2.2, 6.53, 39.22], [-1.37, 5.0, 39.09], [-4.19, 8.45, 39.06], [1.39, 4.47, 39.04], [2.48, 10.38, 38.95], [3.73, 6.46, 37.61], [-0.08, 8.55, 37.55], [-1.56, 10.31, 37.51], [-1.06, 2.71, 37.36], [-0.05, 11.99, 37.29], [-0.05, 4.68, 37.29], [0.96, 6.66, 37.21], [-3.62, 6.36, 37.06], [-0.02, 0.82, 37.02], [1.26, 10.21, 36.97], [2.49, 6.29, 35.63], [-1.47, 4.89, 35.52], [-0.99, 8.24, 35.5], [1.27, 4.37, 35.47], [-2.23, 10.16, 35.36], [2.79, 10.16, 35.36], [-3.82, 8.65, 35.26], [-0.98, 12.09, 35.22], [3.62, 8.12, 35.21], [-2.6, 6.72, 35.1], [1.26, 10.12, 33.76], [-0.01, 4.89, 33.7], [1.46, 6.66, 33.67], [-4.13, 6.36, 33.51], [-0.05, 1.03, 33.44], [-0.05, 8.34, 33.44], [-1.06, 3.0, 33.37], [-1.56, 10.02, 33.21], [-0.09, 11.78, 33.18], [-1.36, 6.56, 33.12], [2.49, 9.95, 31.78], [-3.72, 8.55, 31.67], [0.88, 4.58, 31.66], [3.72, 8.03, 31.62], [2.13, 6.51, 31.52], [-2.89, 6.51, 31.52], [-1.37, 12.3, 31.41], [0.88, 8.44, 31.38], [1.37, 11.78, 31.36], [-2.59, 10.38, 31.25], [-1.38, 6.47, 29.9], [-0.08, 1.24, 29.84], [-1.57, 3.01, 29.83], [-1.05, 10.01, 29.67], [-0.05, 4.69, 29.61], [-0.05, 11.98, 29.56], [-4.14, 6.65, 29.49], [1.47, 6.36, 29.37], [-0.02, 8.12, 29.34], [1.26, 2.91, 29.3], [-2.62, 6.31, 27.88], [-1.46, 12.16, 27.79], [4.14, 8.28, 27.76], [1.24, 11.71, 27.7], [2.85, 10.19, 27.69], [-2.33, 10.16, 27.66], [1.29, 8.64, 27.59], [-0.98, 4.85, 27.57], [-1.46, 8.12, 27.49], [2.56, 6.73, 27.42], [1.17, 2.84, 26.19], [-0.02, 12.14, 25.84], [-3.5, 6.56, 25.73], [1.15, 6.4, 25.65], [-0.01, 8.33, 25.78], [-0.01, 1.07, 25.64], [-1.18, 10.26, 25.55], [-1.68, 2.89, 25.55], [-0.07, 4.54, 25.54], [3.78, 6.54, 25.57]], "relaxed_positions_A": [[1.22, 3.36, 7.2], [-1.64, 7.77, 7.24], [-1.23, 10.57, 7.41], [0.04, 4.95, 7.65], [-0.07, 1.58, 7.69], [0.86, 6.87, 7.75], [3.31, 5.37, 8.57], [-2.53, 10.69, 8.99], [2.57, 7.21, 9.0], [-3.81, 9.0, 9.31], [0.77, 4.56, 9.43], [-1.24, 8.93, 9.43], [1.26, 6.86, 10.81], [-1.82, 11.28, 10.86], [3.81, 6.76, 10.97], [0.03, 1.26, 11.12], [-0.02, 5.09, 11.27], [0.71, 3.1, 11.72], [-1.83, 8.9, 12.17], [2.55, 6.93, 12.69], [-2.53, 10.71, 12.81], [1.27, 5.25, 12.94], [-4.38, 8.01, 13.03], [-1.27, 12.42, 13.06], [1.27, 3.08, 14.48], [-1.83, 7.49, 14.51], [-1.27, 10.25, 14.61], [0.01, 4.8, 14.74], [0.01, 1.26, 14.86], [0.71, 6.6, 15.37], [3.25, 5.1, 15.83], [-2.53, 10.44, 16.34], [2.55, 6.9, 16.46], [-3.81, 8.76, 16.59], [0.71, 4.2, 16.68], [-1.27, 8.62, 16.72], [1.27, 6.58, 18.13], [-1.83, 11.0, 18.17], [3.81, 6.45, 18.26], [0.01, 0.99, 18.39], [0.01, 4.77, 18.51], [0.71, 2.8, 19.03], [-1.79, 8.61, 19.54], [2.55, 6.65, 20.01], [-2.54, 10.39, 20.12], [1.28, 4.97, 20.23], [-4.36, 7.7, 20.29], [-1.27, 12.06, 20.43], [1.24, 2.77, 21.65], [3.28, 7.1, 21.81], [-1.27, 9.94, 22.16], [0.11, 4.52, 22.02], [0.0, 1.03, 22.09], [0.83, 6.33, 22.68], [-1.54, 12.13, 23.52], [-2.42, 10.1, 23.92], [2.58, 6.67, 23.83], [-3.77, 8.5, 23.74], [1.07, 3.99, 23.79], [-1.32, 7.96, 24.11], [1.22, 10.67, 7.2], [3.44, 7.77, 7.24], [-1.23, 3.26, 7.41], [0.04, 12.26, 7.65], [-0.07, 8.89, 7.69], [-4.23, 6.87, 7.75], [-1.77, 5.37, 8.57], [2.55, 10.69, 8.99], [-2.52, 7.21, 9.0], [1.28, 9.0, 9.31], [0.77, 11.87, 9.43], [3.85, 8.93, 9.43], [-3.82, 6.86, 10.81], [-1.82, 3.97, 10.86], [-1.27, 6.76, 10.97], [0.03, 8.57, 11.12], [-0.02, 12.4, 11.27], [0.71, 10.41, 11.72], [3.25, 8.9, 12.17], [-2.53, 6.93, 12.69], [2.55, 10.71, 12.81], [1.27, 12.56, 12.94], [0.71, 8.01, 13.03], [-1.27, 5.11, 13.06], [1.27, 10.39, 14.48], [3.25, 7.49, 14.51], [-1.27, 2.94, 14.61], [0.01, 12.11, 14.74], [0.01, 8.57, 14.86], [-4.38, 6.6, 15.37], [-1.83, 5.1, 15.83], [2.55, 10.44, 16.34], [-2.53, 6.9, 16.46], [1.27, 8.76, 16.59], [0.71, 11.51, 16.68], [3.81, 8.62, 16.72], [-3.81, 6.58, 18.13], [-1.83, 3.69, 18.17], [-1.27, 6.45, 18.26], [0.01, 8.3, 18.39], [0.01, 12.08, 18.51], [0.71, 10.11, 19.03], [3.28, 8.62, 19.54], [-2.53, 6.62, 19.98], [2.53, 10.44, 20.12], [1.27, 12.26, 20.24], [0.72, 7.73, 20.36], [-1.27, 4.82, 20.37], [1.26, 10.13, 21.82], [-1.81, 7.06, 21.83], [-1.27, 2.79, 21.92], [-0.02, 11.78, 22.11], [-0.04, 8.19, 22.22], [-4.41, 6.36, 22.57], [-1.41, 4.87, 23.62], [2.61, 10.18, 23.63], [-2.76, 6.51, 23.74], [1.27, 8.59, 23.91], [1.15, 11.59, 24.01], [3.82, 8.37, 23.82], [-2.47, 6.21, 43.17], [-1.68, 12.18, 43.18], [4.17, 8.32, 43.15], [1.36, 11.76, 43.15], [2.89, 10.16, 42.96], [-2.3, 10.19, 42.9], [1.38, 8.66, 42.77], [-0.96, 4.8, 42.85], [-1.57, 8.18, 42.98], [2.57, 6.81, 42.73], [1.27, 2.83, 41.43], [-0.01, 12.19, 41.5], [-3.57, 6.65, 41.35], [0.99, 6.37, 41.17], [-0.05, 8.31, 41.21], [-0.02, 1.03, 41.14], [-1.08, 10.3, 41.1], [-1.54, 2.72, 40.87], [-0.07, 4.5, 40.84], [3.74, 6.58, 40.84], [-2.58, 9.95, 39.43], [1.35, 8.55, 39.36], [0.85, 11.89, 39.37], [-1.37, 8.03, 39.3], [-2.96, 6.51, 39.18], [2.2, 6.53, 39.2], [-1.37, 5.0, 39.08], [-4.19, 8.45, 39.05], [1.39, 4.47, 39.03], [2.48, 10.38, 38.94], [3.73, 6.46, 37.59], [-0.09, 8.55, 37.53], [-1.56, 10.31, 37.5], [-1.06, 2.71, 37.35], [-0.05, 11.99, 37.27], [-0.05, 4.68, 37.27], [0.96, 6.66, 37.2], [-3.62, 6.36, 37.04], [-0.02, 0.82, 37.01], [1.26, 10.21, 36.95], [2.49, 6.29, 35.61], [-1.47, 4.89, 35.5], [-0.99, 8.24, 35.49], [1.27, 4.37, 35.45], [-2.24, 10.16, 35.35], [2.79, 10.16, 35.35], [-3.82, 8.65, 35.24], [-0.98, 12.09, 35.21], [3.62, 8.12, 35.19], [-2.6, 6.72, 35.08], [1.26, 10.12, 33.74], [-0.01, 4.89, 33.69], [1.46, 6.66, 33.65], [-4.13, 6.36, 33.5], [-0.05, 1.03, 33.42], [-0.05, 8.34, 33.43], [-1.06, 3.0, 33.35], [-1.56, 10.02, 33.2], [-0.09, 11.78, 33.16], [-1.36, 6.56, 33.11], [2.49, 9.95, 31.77], [-3.72, 8.55, 31.66], [0.88, 4.58, 31.64], [3.72, 8.03, 31.6], [2.13, 6.51, 31.5], [-2.89, 6.51, 31.5], [-1.37, 12.3, 31.4], [0.88, 8.44, 31.36], [1.37, 11.78, 31.35], [-2.59, 10.38, 31.24], [-1.38, 6.47, 29.88], [-0.08, 1.24, 29.84], [-1.56, 3.02, 29.82], [-1.06, 10.01, 29.66], [-0.05, 4.69, 29.6], [-0.05, 11.98, 29.56], [-4.13, 6.65, 29.49], [1.47, 6.35, 29.36], [-0.02, 8.12, 29.33], [1.26, 2.91, 29.28], [-2.62, 6.31, 27.88], [-1.46, 12.16, 27.78], [4.14, 8.28, 27.76], [1.24, 11.7, 27.69], [2.85, 10.2, 27.69], [-2.32, 10.16, 27.66], [1.3, 8.64, 27.6], [-0.98, 4.85, 27.56], [-1.46, 8.12, 27.49], [2.56, 6.73, 27.43], [1.2, 2.86, 26.15], [-0.03, 12.15, 25.85], [-3.51, 6.58, 25.74], [1.15, 6.4, 25.66], [0.0, 8.34, 25.79], [-0.01, 1.08, 25.63], [-1.15, 10.26, 25.57], [-1.66, 2.88, 25.56], [-0.08, 4.55, 25.53], [3.78, 6.55, 25.57]], "largest_force_eV_per_A": 0.034}, "run_times": ["structure search with the learned potential PET-MAD and D3 (220 atoms): 1,276 s on 16 vCPUs (AMD EPYC).", "r²SCAN+rVV10 potentials and edges of a bulk crystal in our DFT code, 2 runs (12 to 40 atoms): 8 to 9 s each on 16 vCPUs (AMD EPYC, Intel Xeon).", "HSE06 band edges of a bulk crystal in our DFT code (12 atoms): 8 s on 16 vCPUs (AMD EPYC).", "HSE06 band edges of a bulk crystal in our DFT code (40 atoms): 116 s on 60 vCPUs (AMD EPYC).", "r²SCAN+rVV10 relaxation of a slab in our DFT code, 7 runs (100 to 220 atoms): 57 to 309 s each on 16 vCPUs (AMD EPYC).", "r²SCAN+rVV10 single point of a slab in our DFT code, 3 runs (220 atoms): 224 to 314 s each on 60 vCPUs (AMD EPYC).", "r²SCAN+rVV10 single point of a slab in our DFT code, 4 runs (100 to 120 atoms): 86 to 128 s each on 16 vCPUs (AMD EPYC)."]}